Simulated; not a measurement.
{"material": "Pnma Sb₂S₃(100) on P6₃mc GaN(11-20)", "family": "junctions of semiconductors and insulators", "design": {"substrate": "GaN", "film": "Sb2S3", "fit": 1}, "method": "One abrupt interface between two stoichiometric slabs in vacuum, at 0 K, with the film strained to the substrate. Indices are on the axes of each space group's standard setting. Each crystal was relaxed beforehand in r²SCAN+rVV10 in VASP. The learned potential PET-MAD ranked its faces and endings, and with D3 chose the arrangement, and but for magnetic metals and some other magnets set the film's thinning and inner displacements and each slab's far face, which DFT holds as they are. r²SCAN+rVV10 in our DFT code (PAW, 480 eV, dipole correction) relaxed up to 6 Å on each side of the interface, and the same atoms of each slab alone, for up to three pairs of endings. The values are those of the pair with the highest work of separation less the cost of its two cuts, which is the potential's. Band edges are those of the unstrained bulk crystals in HSE06, plus any spin–orbit shift from r²SCAN in VASP, lined up by the atoms' potentials in each slab's middle, and followed to the interface along any field there.", "check_against_measurements": {"summary": "The valence offsets were compared with published measurements on 103 pairs, whatever face was measured, and the conduction offsets on 40, many of them derived from measured gaps. They were 0.91 and 0.93 eV off (root mean square). Half of the valence offsets were within 0.38 eV, but 19 missed by over 1 eV, and the worst by 3.9 eV. Sorted afterwards, those with a face that is said to be made neutral by a partly filled plane, or with a warning of a field, did no better than predicting no change, and those with a gap of over 6 eV were about 1.2 eV off. The work and the dipole are unchecked. About a fifth of the library was added after this comparison: most of its magnets, ordered alloys and semimetals, every crystal of over 24 atoms, and those with Pr, Nd or a noble gas.", "properties": {"valence offset": {"bar": "missed, with a mean error in a change of 0.92 eV, against a bar of 0.35 and 1.76 for predicting no change", "least_change_taken_as_resolved": "0.95 eV"}, "conduction offset": {"bar": "missed, with a mean error in a change of 0.70 eV, against a bar of 0.35 and 1.42 for predicting no change", "least_change_taken_as_resolved": "0.95 eV"}}}, "warnings": ["Nothing tests whether the two crystals would react, or whether this interface could be grown. Other faces, endings or oxygen contents can give very different values."], "caution": "Some of these results are doubtful; see the notes after them.", "substrate": {"formula": "GaN", "space_group": "P6_3mc", "lattice_lengths_A": [3.182, 3.182, 5.183], "face": "(11-20)", "cells_in_the_ending": 1, "outer_planes_before_relaxing": "Ga₂N₂, Ga₂N₂ at 1.6 Å", "hse06_gap_eV": 3.2, "r2scan_rvv10_gap_without_spin_orbit_coupling_eV": 2.32, "spin_orbit_coupling_included": true, "bare_ionisation_energy_eV": 6.62, "bare_electron_affinity_eV": 3.42}, "film": {"formula": "Sb2S3", "space_group": "Pnma", "lattice_lengths_A": [11.443, 3.839, 11.22], "face": "(100)", "cells_in_the_ending": 1, "outer_planes_before_relaxing": "S, SbS at 0.8 Å, SbS at 1.9 Å, SbS at 2.8 Å", "note": "The lattice lengths are the unstrained crystal's, and the bare levels the strained film's.", "hse06_gap_eV": 1.78, "r2scan_rvv10_gap_without_spin_orbit_coupling_eV": 1.47, "spin_orbit_coupling_included": true, "bare_ionisation_energy_eV": 5.77, "bare_electron_affinity_eV": 3.99}, "fit": "2 cells of Sb₂S₃(100) on 3 of GaN(11-20), with [010] along [1-101], in 85.7 Å² and 224 atoms; the film is strained by +3.1% and −3.5% in the plane and +0.8% along its normal", "values": {"valence_offset_eV": 1.11, "conduction_offset_eV": -0.31, "work_of_separation_J_per_m2": 0.99, "shortest_distance_across_A": 2.15, "interface_dipole_eV": 0.26, "alignment": "straddling (type I), with the lower conduction edge in Sb₂S₃ and the higher valence edge in Sb₂S₃"}, "standard_errors": {}, "definitions": {"valence_offset_eV": "The film's valence edge less the substrate's.", "conduction_offset_eV": "The film's conduction edge less the substrate's.", "work_of_separation_J_per_m2": "The energy to part the interface into two relaxed slabs, with the film still strained.", "shortest_distance_across_A": "The shortest distance between an atom of the substrate and one of the film.", "interface_dipole_eV": "How far joining raises the film's levels against the substrate's, from where a common vacuum level puts them."}, "search": ["the learned potential PET-MAD, with D3's dispersion, relaxed 32 placings, and has a work of separation of 1.01 J/m² for this one", "GaN ends, before relaxing and in one cell of its face, in Ga₂N₂, Ga₂N₂ at 1.6 Å", "Sb₂S₃ ends, before relaxing and in one cell of its face, in S, SbS at 0.8 Å, SbS at 1.9 Å, SbS at 2.8 Å"], "other_endings": [], "bonding": "shortest distance across 2.15 Å (Sb–N, the film's atom first); contacts within 1.17 times their covalent radii and 0.7 Å of both atoms' shortest: Sb–N 2.3 per nm² at 2.15–2.16 Å, S–Ga 4.7 per nm² at 2.26–2.34 Å", "structure": {"cell_A": [[5.183, 5.512, 0.0], [-10.366, 5.512, 0.0], [0.0, 0.0, 56.0]], "symbols": "Ga Ga N N Ga Ga N N Ga Ga N N Ga Ga N N Ga Ga N N Ga Ga N N Ga Ga N N Ga Ga N N Ga Ga N N Ga Ga N N Ga Ga N N Ga Ga N N Ga Ga N N Ga Ga N N Ga Ga N N Ga Ga N N Ga Ga N N Ga Ga N N Ga Ga N N Ga Ga N N Ga Ga N N Ga Ga N N Ga Ga N N Ga Ga N N Ga Ga N N Ga Ga N N Ga Ga N N Ga Ga N N Ga Ga N N Ga Ga N N Ga Ga N N Ga Ga N N Ga Ga N N Ga Ga N N Ga Ga N N Ga Ga N N S Sb S S Sb Sb S S Sb S S Sb S S Sb Sb S S Sb S S Sb S S Sb Sb S S Sb S S Sb S S Sb Sb S S Sb S S Sb S S Sb Sb S S Sb S S Sb S S Sb Sb S S Sb S S Sb S S Sb Sb S S Sb S S Sb S S Sb Sb S S Sb S", "substrate_atoms": 144, "positions_from_the_learned_potential_A": [[-0.13, 6.24, 7.47], [-7.9, 4.78, 7.47], [-1.93, 6.45, 7.25], [-4.52, 10.09, 7.25], [-5.18, 3.65, 8.79], [-2.59, 7.37, 8.79], [-1.95, 9.19, 8.83], [-4.54, 7.35, 8.83], [-0.01, 6.42, 10.45], [-7.78, 4.6, 10.45], [-1.96, 6.44, 10.42], [-4.55, 10.09, 10.42], [-5.18, 3.67, 12.02], [-2.59, 7.35, 12.02], [-1.95, 9.19, 12.02], [-4.54, 7.35, 12.02], [-0.0, 6.43, 13.61], [-7.77, 4.59, 13.61], [-1.95, 6.43, 13.61], [-4.54, 10.11, 13.61], [-5.18, 3.67, 15.2], [-2.59, 7.35, 15.2], [-1.95, 9.19, 15.2], [-4.54, 7.35, 15.2], [-0.0, 6.43, 16.79], [-7.77, 4.59, 16.79], [-1.95, 6.43, 16.79], [-4.54, 10.11, 16.79], [-5.18, 3.67, 18.38], [-2.59, 7.35, 18.38], [-1.95, 9.19, 18.38], [-4.54, 7.35, 18.38], [-0.0, 6.44, 19.98], [-7.77, 4.59, 19.96], [-1.95, 6.43, 19.97], [-4.54, 10.11, 19.95], [-5.19, 3.67, 21.56], [-2.59, 7.35, 21.55], [-1.95, 9.19, 21.53], [-4.54, 7.34, 21.55], [-0.01, 6.42, 23.2], [-7.78, 4.59, 23.14], [-1.95, 6.43, 23.17], [-4.54, 10.11, 23.1], [-5.29, 3.66, 24.69], [-2.66, 7.46, 24.65], [-1.97, 9.19, 24.64], [-4.56, 7.36, 24.71], [-5.31, 6.24, 7.47], [2.46, 4.78, 7.47], [-7.12, 6.45, 7.25], [0.66, 4.57, 7.25], [-5.18, 9.17, 8.79], [-7.77, 7.37, 8.79], [3.23, 3.68, 8.83], [0.64, 1.84, 8.83], [-5.19, 6.42, 10.45], [2.59, 4.6, 10.45], [-7.14, 6.44, 10.42], [0.63, 4.58, 10.42], [-5.18, 9.19, 12.02], [-7.77, 7.35, 12.02], [3.23, 3.67, 12.02], [0.64, 1.84, 12.02], [-5.18, 6.43, 13.61], [2.59, 4.59, 13.61], [-7.14, 6.43, 13.61], [0.64, 4.59, 13.61], [-5.18, 9.19, 15.2], [-7.77, 7.35, 15.2], [3.23, 3.67, 15.2], [0.64, 1.84, 15.2], [-5.18, 6.43, 16.79], [2.59, 4.59, 16.79], [-7.14, 6.43, 16.79], [0.64, 4.59, 16.79], [-5.18, 9.19, 18.38], [-7.77, 7.35, 18.38], [3.23, 3.67, 18.38], [0.64, 1.84, 18.38], [-5.18, 6.42, 19.96], [2.58, 4.6, 19.96], [-7.13, 6.42, 19.95], [0.63, 4.6, 19.97], [-5.19, 9.17, 21.5], [-7.78, 7.35, 21.51], [3.22, 3.68, 21.54], [0.64, 1.84, 21.54], [-5.18, 6.41, 23.16], [2.6, 4.61, 23.16], [-7.13, 6.41, 23.11], [0.65, 4.61, 23.15], [-5.32, 9.02, 24.44], [-7.89, 7.51, 24.47], [3.24, 3.67, 24.7], [0.67, 1.79, 24.68], [-0.13, 0.73, 7.47], [-2.72, 4.78, 7.47], [3.25, 6.45, 7.25], [-4.52, 4.57, 7.25], [-0.0, 3.65, 8.79], [-2.59, 1.86, 8.79], [-1.95, 3.68, 8.83], [0.64, 7.35, 8.83], [-0.01, 0.91, 10.45], [-2.6, 4.6, 10.45], [3.22, 6.44, 10.42], [-4.55, 4.58, 10.42], [-0.0, 3.67, 12.02], [-2.59, 1.84, 12.02], [-1.95, 3.67, 12.02], [0.64, 7.35, 12.02], [-0.0, 0.92, 13.61], [-2.59, 4.59, 13.61], [3.23, 6.43, 13.61], [-4.54, 4.59, 13.61], [-0.0, 3.67, 15.2], [-2.59, 1.84, 15.2], [-1.95, 3.67, 15.2], [0.64, 7.35, 15.2], [-0.0, 0.92, 16.79], [-2.59, 4.59, 16.79], [3.23, 6.43, 16.79], [-4.54, 4.59, 16.79], [-0.0, 3.67, 18.38], [-2.59, 1.84, 18.38], [-1.95, 3.67, 18.38], [0.64, 7.35, 18.38], [-0.01, 0.92, 19.96], [-2.59, 4.59, 19.98], [3.22, 6.44, 19.97], [-4.54, 4.58, 19.98], [0.0, 3.67, 21.55], [-2.6, 1.85, 21.55], [-1.96, 3.68, 21.6], [0.63, 7.34, 21.61], [0.01, 0.9, 23.14], [-2.6, 4.62, 23.2], [3.24, 6.43, 23.12], [-4.53, 4.58, 23.18], [0.05, 3.56, 24.64], [-2.53, 1.85, 24.66], [-1.92, 3.7, 24.8], [0.68, 7.35, 24.81], [0.09, 1.61, 48.75], [-2.42, 1.41, 48.04], [-4.34, 9.17, 48.06], [0.15, 6.82, 46.9], [-9.07, 5.83, 46.88], [-2.67, 7.06, 45.98], [3.45, 6.28, 45.79], [-2.37, 9.38, 44.96], [0.9, 6.08, 44.66], [-1.68, 5.97, 43.97], [-9.42, 5.95, 42.97], [-4.27, 8.85, 42.3], [2.88, 6.61, 42.05], [-1.71, 8.98, 41.16], [-0.07, 1.61, 40.96], [-1.44, 5.9, 40.23], [-4.98, 9.54, 40.04], [0.79, 6.4, 39.14], [-7.61, 4.15, 38.9], [-2.45, 7.06, 38.23], [0.14, 1.55, 37.19], [-2.43, 1.39, 36.52], [-4.39, 9.17, 36.28], [0.19, 6.8, 35.4], [-9.21, 5.9, 35.18], [-2.66, 7.11, 34.47], [3.48, 6.22, 34.26], [-2.3, 9.37, 33.38], [0.92, 6.1, 33.13], [-1.64, 5.95, 32.47], [-9.33, 5.95, 31.44], [-4.09, 8.81, 30.74], [2.77, 6.64, 30.42], [-1.59, 9.0, 29.72], [-0.07, 1.53, 29.55], [-2.04, 4.07, 26.91], [-4.88, 9.59, 28.48], [0.58, 4.31, 26.74], [-7.61, 4.3, 27.57], [-2.22, 6.71, 26.81], [2.68, 4.37, 48.75], [0.17, 4.16, 48.04], [-6.94, 6.42, 48.06], [-2.44, 4.06, 46.9], [-6.48, 8.59, 46.88], [-5.26, 4.31, 45.98], [0.86, 3.53, 45.79], [-4.96, 6.63, 44.96], [-1.69, 3.33, 44.66], [-4.27, 3.21, 43.97], [-6.83, 8.71, 42.97], [-6.86, 6.1, 42.3], [0.29, 3.86, 42.05], [-4.3, 6.22, 41.16], [2.52, 4.36, 40.96], [-4.03, 3.14, 40.23], [-7.57, 6.79, 40.04], [-1.8, 3.64, 39.14], [-5.02, 6.9, 38.9], [-5.05, 4.31, 38.23], [2.73, 4.31, 37.19], [0.16, 4.15, 36.52], [-6.99, 6.41, 36.28], [-2.4, 4.04, 35.4], [-6.62, 8.66, 35.18], [-5.25, 4.36, 34.47], [0.89, 3.47, 34.26], [-4.89, 6.61, 33.38], [-1.67, 3.35, 33.13], [-4.23, 3.2, 32.47], [-6.75, 8.68, 31.41], [-6.61, 6.05, 30.73], [0.18, 3.9, 30.43], [-4.18, 6.27, 29.7], [2.49, 4.31, 29.55], [0.65, 6.8, 26.9], [-7.46, 6.73, 28.4], [-2.02, 1.17, 26.76], [-4.84, 6.89, 27.35], [-4.82, 4.34, 26.85]], "relaxed_positions_A": [[-0.13, 6.24, 7.47], [-7.9, 4.78, 7.47], [-1.93, 6.45, 7.25], [-4.52, 10.09, 7.25], [-5.18, 3.65, 8.79], [-2.59, 7.37, 8.79], [-1.95, 9.19, 8.83], [-4.54, 7.35, 8.83], [-0.01, 6.42, 10.45], [-7.78, 4.6, 10.45], [-1.96, 6.44, 10.42], [-4.55, 10.09, 10.42], [-5.18, 3.67, 12.02], [-2.59, 7.35, 12.02], [-1.95, 9.19, 12.02], [-4.54, 7.35, 12.02], [-0.0, 6.43, 13.61], [-7.77, 4.59, 13.61], [-1.95, 6.43, 13.61], [-4.54, 10.11, 13.61], [-5.18, 3.67, 15.2], [-2.59, 7.35, 15.2], [-1.95, 9.19, 15.2], [-4.54, 7.35, 15.2], [-0.0, 6.43, 16.79], [-7.77, 4.59, 16.79], [-1.95, 6.43, 16.79], [-4.54, 10.11, 16.79], [-5.18, 3.67, 18.38], [-2.59, 7.35, 18.38], [-1.95, 9.19, 18.38], [-4.54, 7.35, 18.38], [-0.0, 6.44, 19.99], [-7.77, 4.59, 19.96], [-1.95, 6.43, 19.98], [-4.54, 10.11, 19.96], [-5.19, 3.67, 21.57], [-2.59, 7.35, 21.56], [-1.95, 9.18, 21.53], [-4.54, 7.33, 21.56], [-0.01, 6.42, 23.22], [-7.78, 4.58, 23.14], [-1.95, 6.43, 23.17], [-4.54, 10.11, 23.09], [-5.3, 3.65, 24.7], [-2.67, 7.46, 24.65], [-1.97, 9.18, 24.64], [-4.56, 7.36, 24.72], [-5.31, 6.24, 7.47], [2.46, 4.78, 7.47], [-7.12, 6.45, 7.25], [0.66, 4.57, 7.25], [-5.18, 9.17, 8.79], [-7.77, 7.37, 8.79], [3.23, 3.68, 8.83], [0.64, 1.84, 8.83], [-5.19, 6.42, 10.45], [2.59, 4.6, 10.45], [-7.14, 6.44, 10.42], [0.63, 4.58, 10.42], [-5.18, 9.19, 12.02], [-7.77, 7.35, 12.02], [3.23, 3.67, 12.02], [0.64, 1.84, 12.02], [-5.18, 6.43, 13.61], [2.59, 4.59, 13.61], [-7.14, 6.43, 13.61], [0.64, 4.59, 13.61], [-5.18, 9.19, 15.2], [-7.77, 7.35, 15.2], [3.23, 3.67, 15.2], [0.64, 1.84, 15.2], [-5.18, 6.43, 16.79], [2.59, 4.59, 16.79], [-7.14, 6.43, 16.79], [0.64, 4.59, 16.79], [-5.18, 9.19, 18.38], [-7.77, 7.35, 18.38], [3.23, 3.67, 18.38], [0.64, 1.84, 18.38], [-5.17, 6.42, 19.97], [2.58, 4.6, 19.96], [-7.13, 6.42, 19.96], [0.63, 4.6, 19.97], [-5.19, 9.17, 21.51], [-7.78, 7.35, 21.52], [3.22, 3.68, 21.54], [0.64, 1.84, 21.53], [-5.18, 6.41, 23.17], [2.6, 4.61, 23.16], [-7.12, 6.41, 23.11], [0.65, 4.61, 23.15], [-5.31, 9.03, 24.45], [-7.88, 7.5, 24.48], [3.25, 3.66, 24.69], [0.67, 1.8, 24.65], [-0.13, 0.73, 7.47], [-2.72, 4.78, 7.47], [3.25, 6.45, 7.25], [-4.52, 4.57, 7.25], [-0.0, 3.65, 8.79], [-2.59, 1.86, 8.79], [-1.95, 3.68, 8.83], [0.64, 7.35, 8.83], [-0.01, 0.91, 10.45], [-2.6, 4.6, 10.45], [3.22, 6.44, 10.42], [-4.55, 4.58, 10.42], [-0.0, 3.67, 12.02], [-2.59, 1.84, 12.02], [-1.95, 3.67, 12.02], [0.64, 7.35, 12.02], [-0.0, 0.92, 13.61], [-2.59, 4.59, 13.61], [3.23, 6.43, 13.61], [-4.54, 4.59, 13.61], [-0.0, 3.67, 15.2], [-2.59, 1.84, 15.2], [-1.95, 3.67, 15.2], [0.64, 7.35, 15.2], [-0.0, 0.92, 16.79], [-2.59, 4.59, 16.79], [3.23, 6.43, 16.79], [-4.54, 4.59, 16.79], [-0.0, 3.67, 18.38], [-2.59, 1.84, 18.38], [-1.95, 3.67, 18.38], [0.64, 7.35, 18.38], [-0.01, 0.92, 19.96], [-2.58, 4.59, 19.99], [3.22, 6.44, 19.97], [-4.54, 4.58, 19.98], [0.0, 3.68, 21.55], [-2.6, 1.85, 21.55], [-1.95, 3.68, 21.61], [0.63, 7.35, 21.61], [0.02, 0.9, 23.13], [-2.59, 4.62, 23.21], [3.24, 6.43, 23.12], [-4.53, 4.58, 23.19], [0.06, 3.57, 24.65], [-2.52, 1.85, 24.66], [-1.91, 3.7, 24.82], [0.69, 7.34, 24.83], [0.06, 1.6, 48.77], [-2.45, 1.39, 48.05], [-4.37, 9.16, 48.07], [0.13, 6.81, 46.91], [-9.1, 5.82, 46.9], [-2.69, 7.05, 45.99], [3.42, 6.27, 45.8], [-2.39, 9.37, 44.97], [0.87, 6.07, 44.68], [-1.7, 5.96, 43.98], [-9.45, 5.94, 42.98], [-4.3, 8.84, 42.32], [2.86, 6.6, 42.07], [-1.74, 8.97, 41.18], [-0.1, 1.59, 40.98], [-1.47, 5.89, 40.24], [-5.01, 9.53, 40.05], [0.76, 6.39, 39.15], [-7.64, 4.14, 38.91], [-2.48, 7.05, 38.24], [0.11, 1.54, 37.2], [-2.46, 1.38, 36.54], [-4.42, 9.15, 36.3], [0.17, 6.79, 35.41], [-9.24, 5.89, 35.2], [-2.69, 7.1, 34.48], [3.45, 6.21, 34.27], [-2.33, 9.36, 33.4], [0.9, 6.09, 33.15], [-1.67, 5.94, 32.48], [-9.36, 5.97, 31.46], [-4.06, 8.9, 30.8], [2.72, 6.64, 30.39], [-1.6, 9.0, 29.75], [-0.1, 1.52, 29.56], [-2.02, 4.06, 26.93], [-4.89, 9.59, 28.52], [0.59, 4.29, 26.76], [-7.62, 4.31, 27.62], [-2.18, 6.68, 26.8], [2.66, 4.36, 48.77], [0.15, 4.15, 48.05], [-6.96, 6.41, 48.07], [-2.46, 4.05, 46.91], [-6.51, 8.58, 46.9], [-5.28, 4.3, 45.99], [0.83, 3.52, 45.8], [-4.99, 6.62, 44.97], [-1.72, 3.32, 44.68], [-4.3, 3.2, 43.98], [-6.86, 8.7, 42.98], [-6.89, 6.09, 42.32], [0.27, 3.84, 42.07], [-4.33, 6.21, 41.18], [2.49, 4.35, 40.98], [-4.06, 3.13, 40.24], [-7.6, 6.78, 40.05], [-1.83, 3.63, 39.15], [-5.05, 6.89, 38.91], [-5.07, 4.3, 38.24], [2.7, 4.29, 37.2], [0.13, 4.14, 36.54], [-7.01, 6.4, 36.3], [-2.43, 4.03, 35.41], [-6.65, 8.64, 35.2], [-5.28, 4.34, 34.48], [0.86, 3.46, 34.27], [-4.92, 6.6, 33.4], [-1.7, 3.34, 33.15], [-4.26, 3.18, 32.48], [-6.77, 8.68, 31.44], [-6.52, 6.09, 30.76], [0.14, 3.9, 30.43], [-4.16, 6.26, 29.74], [2.47, 4.28, 29.56], [0.69, 6.79, 26.92], [-7.44, 6.73, 28.43], [-1.97, 1.15, 26.74], [-4.8, 6.86, 27.38], [-4.82, 4.33, 26.86]], "largest_force_eV_per_A": 0.073}, "notes_on_the_results": {"warnings": ["The joined cell has rearranged, moving an atom of S in Sb₂S₃ by 2.6 Å, and another search could end elsewhere."]}, "run_times": ["structure search with the learned potential PET-MAD and D3 (224 atoms): 524 s on 16 vCPUs (AMD EPYC).", "r²SCAN+rVV10 potentials and edges of a bulk crystal in our DFT code, 2 runs (4 to 20 atoms): 6 s each on 16 vCPUs (AMD EPYC, Intel Xeon).", "HSE06 band edges of a bulk crystal in our DFT code, 2 runs (4 to 20 atoms): 9 to 18 s each on 16 vCPUs (AMD EPYC, Intel Xeon).", "r²SCAN+rVV10 relaxation of a slab in our DFT code, 3 runs (80 to 224 atoms): 48 to 1,426 s each on 16 vCPUs (AMD EPYC, Intel Xeon).", "r²SCAN+rVV10 single point of a slab in our DFT code, 3 runs (80 to 224 atoms): 45 to 1,119 s each on 16 vCPUs (AMD EPYC, Intel Xeon)."]}